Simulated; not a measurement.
{"title": "Br dissolved in Pd, between its sites and at its vacancies", "series": ["Br in elemental metals, at vacancies", "Br in elemental metals, between the sites", "Light impurities in Pd, at vacancies", "Light impurities in Pd, between the sites"], "method": "Plane-wave PAW DFT in VASP 6.6.1, in a neutral periodic cell of the ideal crystal, of fixed size, with no spin–orbit coupling. The supercells have no spin, though PBEsol tested the guest's main structures for a moment. The learned potentials PET-OMat-S 1.0 and PET-MAD-S 1.6 proposed structures and shaped the optimiser's steps, and give none of the values. r²SCAN relaxed them with quicker settings: a coarse 2×2×2 k-mesh, a smearing of 0.2 eV, a cutoff of 400 eV, and softer PAW datasets, some with fewer semicore shells. Those also gave the guest's force constants, by central differences with the host held still. Its final energies are single points at 500 eV, with the recommended or harder datasets, on a 5×5×5 mesh in the coarse mesh's density (Harris's energy), extrapolated from a smearing of 0.1 eV to none. For those each structure was given any symmetry that it had within 0.1 Å, and stretched to those datasets' lattice, which was relaxed at 800 eV. r²SCAN+rVV10, PBEsol and RPBE gave single points at those structures on the coarse mesh, stretched to each one's own lattice (for r²SCAN+rVV10 only to first order, by the pressure), and take r²SCAN's correction for the mesh and its force constants. Each relaxed its own gases and elements.", "search": "Each potential relaxed the guest from starts all over the crystal and within 2.8 Å of each vacancy, and shook the lowest forms. r²SCAN screened the unlike low ones by single points, and relaxed the likeliest. A lower form can be missed, and the guest meets no other defect or guest. Twenty random cases were searched again, harder and from another seed but with the same potentials. They gave no lower interstitial, and one trap that was 0.04 eV lower. ", "definitions": "A solution energy is that of putting one guest atom in the crystal, in the lowest form found, and is positive where that costs energy. It's static unless it has the zero-point energies, of the guest and the gas alone. At a vacancy the guest may take the empty site or lie beside it, and the removed atom joins the host. A binding energy is that gained when an interstitial guest meets a vacancy that is already there. A solubility is the guests per host atom in equilibrium with 1 bar of each named gas, for an ideal gas and guests that don't meet. Above about −2 it only says how far the guest's activity must fall for the solution to be dilute, and any compound that the guest forms with the host would cap it. Values at a temperature count the guest's own harmonic vibrations and its equivalent places, but not the host's vibrations, expansion, melting or changes of phase, which can be worth a decade or two. A relaxation volume is the defect's swelling of the crystal at a fixed shape: the rise in the cell's pressure times its volume, over the bulk modulus for an even scaling of the perfect crystal. A free crystal's can differ much where the crystal is anisotropic or its atoms shift under pressure, and a small one even in sign. The strain energy is roughly what the even swelling would release, and hasn't been taken off.", "known_errors": "We found no sound measurement for this sort of guest and host, so these values are unchecked. In tests, a still finer mesh moved solution and binding energies by up to 0.07 eV (6%) in eight cases, harder datasets at 600 eV by up to 0.04 eV (1%) in six, and a self-consistent density moved five solution energies by up to 0.03 eV (1%). Seventeen metals' vacancies were within 3% of a second program's. The fine mesh's own correction can be 0.6 eV (20 to 60%), so the other methods, which borrow it, aren't wholly independent. The cell's size wasn't tested. Relaxation volumes come from the coarse mesh, and were up to 12% off for five interstitials, and probably about 20% for copper's vacancy, though one doubtful test gave 50%.", "doubts": ["With spin, r²SCAN makes this crystal ferromagnetic, though PBEsol doesn't. These runs leave that out.", "Some of these results are doubtful; see the notes after them."], "host": {"name": "Pd", "structure": "face-centred cubic", "space_group": "Fm-3m (225)", "r²SCAN lattice constants, Å": [3.915, 3.915, 3.915], "r²SCAN bulk modulus, under a uniform stretch with no relaxation, GPa": 184, "supercell": "108 sites, about 12 Å or more from their images"}, "forms": {"as an interstitial": {"solution energy, eV": {"from Br₂ gas": {"static": {"r²SCAN": 3.93, "r²SCAN+rVV10": 3.9, "PBEsol": 4.19, "RPBE": 4.02}, "with zero-point energies": {"r²SCAN": 3.97, "r²SCAN+rVV10": 3.93, "PBEsol": 4.23, "RPBE": 4.06}}, "from HBr, leaving H₂": {"static": {"r²SCAN": 4.47, "r²SCAN+rVV10": 4.43, "PBEsol": 4.73, "RPBE": 4.5}, "with zero-point energies": {"r²SCAN": 4.49, "r²SCAN+rVV10": 4.45, "PBEsol": 4.74, "RPBE": 4.52}}}, "agreement": "r²SCAN, r²SCAN+rVV10, PBEsol and RPBE put the static solution energy from Br₂ gas from 3.90 to 4.19 eV, a spread of 7% of r²SCAN's value.", "log₁₀ of the solubility in this form": {"under Br₂": {"100 °C": {"r²SCAN": -58.7, "r²SCAN+rVV10": -58.2, "PBEsol": -62.2, "RPBE": -59.9}, "400 °C": {"r²SCAN": -34.8, "r²SCAN+rVV10": -34.5, "PBEsol": -36.7, "RPBE": -35.5}, "800 °C": {"r²SCAN": -23.6, "r²SCAN+rVV10": -23.5, "PBEsol": -24.9, "RPBE": -24.1}}, "under HBr and H₂": {"100 °C": {"r²SCAN": -66.4, "r²SCAN+rVV10": -65.8, "PBEsol": -69.7, "RPBE": -66.7}, "400 °C": {"r²SCAN": -39.2, "r²SCAN+rVV10": -38.9, "PBEsol": -41.1, "RPBE": -39.5}, "800 °C": {"r²SCAN": -26.6, "r²SCAN+rVV10": -26.4, "PBEsol": -27.8, "RPBE": -26.7}}}, "r²SCAN's lowest form": {"form": "The guest lies 1.96 Å from the nearest site, which is one of Pd.", "guest's nearest atoms' distances, Å": {"Pd": [2.31, 2.31, 2.31, 2.31, 2.31, 2.31]}, "guest's Bader charge, e": 0.08, "guest's Bader volume, Å³": 13.3, "quanta of the guest's vibrations, meV": [29, 29, 29], "relaxation volume, Å³": 30.0, "strain energy of the fixed cell, eV": 0.32, "atoms around the guest (x y z from it, Å)": "Pd 0.00 0.00 -2.31; Pd 0.00 0.00 2.31; Pd -2.31 0.00 0.00; Pd 2.31 0.00 0.00; Pd 0.00 -2.31 0.00; Pd 0.00 2.31 0.00; Pd -1.98 -1.98 -1.98; Pd -1.98 1.98 -1.98; Pd 1.98 -1.98 -1.98; Pd 1.98 1.98 -1.98; Pd -1.98 -1.98 1.98; Pd -1.98 1.98 1.98; Pd 1.98 -1.98 1.98; Pd 1.98 1.98 1.98"}}, "at a vacancy": {"lone vacancy's formation energy, eV": {"r²SCAN": 1.2, "r²SCAN+rVV10": 1.35, "PBEsol": 1.44, "RPBE": 1.02}, "solution energy, with the making of the vacancy, eV": {"from Br₂ gas": {"static": {"r²SCAN": 1.17, "r²SCAN+rVV10": 1.0, "PBEsol": 1.05, "RPBE": 1.44}, "with zero-point energies": {"r²SCAN": 1.17, "r²SCAN+rVV10": 1.0, "PBEsol": 1.05, "RPBE": 1.44}}, "from HBr, leaving H₂": {"static": {"r²SCAN": 1.71, "r²SCAN+rVV10": 1.54, "PBEsol": 1.58, "RPBE": 1.92}, "with zero-point energies": {"r²SCAN": 1.69, "r²SCAN+rVV10": 1.52, "PBEsol": 1.56, "RPBE": 1.9}}}, "binding energy, eV": {"static": {"r²SCAN": 3.96, "r²SCAN+rVV10": 4.25, "PBEsol": 4.59, "RPBE": 3.6}, "with zero-point energies": {"r²SCAN": 4.0, "r²SCAN+rVV10": 4.28, "PBEsol": 4.62, "RPBE": 3.64}}, "agreement": "r²SCAN, r²SCAN+rVV10, PBEsol and RPBE put the static binding energy from 3.60 to 4.59 eV, a spread of 25% of r²SCAN's value.", "log₁₀ of the vacancies per host atom that would trap half of the guests": {"100 °C": {"r²SCAN": -55.4, "r²SCAN+rVV10": -59.2, "PBEsol": -63.8, "RPBE": -50.6}, "400 °C": {"r²SCAN": -31.5, "r²SCAN+rVV10": -33.6, "PBEsol": -36.2, "RPBE": -28.8}, "800 °C": {"r²SCAN": -20.5, "r²SCAN+rVV10": -21.8, "PBEsol": -23.4, "RPBE": -18.8}}, "log₁₀ of the solubility in this form, with vacancies in equilibrium": {"under Br₂": {"100 °C": {"r²SCAN": -19.4, "r²SCAN+rVV10": -17.2, "PBEsol": -17.8, "RPBE": -23.1}, "400 °C": {"r²SCAN": -12.2, "r²SCAN+rVV10": -11.0, "PBEsol": -11.3, "RPBE": -14.3}, "800 °C": {"r²SCAN": -8.8, "r²SCAN+rVV10": -8.0, "PBEsol": -8.2, "RPBE": -10.1}}, "under HBr and H₂": {"100 °C": {"r²SCAN": -27.1, "r²SCAN+rVV10": -24.8, "PBEsol": -25.3, "RPBE": -30.0}, "400 °C": {"r²SCAN": -16.7, "r²SCAN+rVV10": -15.4, "PBEsol": -15.7, "RPBE": -18.3}, "800 °C": {"r²SCAN": -11.7, "r²SCAN+rVV10": -10.9, "PBEsol": -11.1, "RPBE": -12.8}}}, "in r²SCAN": {"form": "The guest is on a site of Pd, 0.0 Å from its centre.", "guest's nearest atoms' distances, Å": {"Pd": [2.81, 2.81, 2.81, 2.81, 2.81, 2.81, 2.81, 2.81, 2.81, 2.81, 2.81, 2.81]}, "guest's Bader charge, e": -0.16, "guest's Bader volume, Å³": 17.0, "quanta of the guest's vibrations, meV": [7, 7, 7], "relaxation volume, Å³": 5.6, "strain energy of the fixed cell, eV": 0.01, "atoms around the guest (x y z from it, Å)": "Pd -1.99 -1.99 0.00; Pd -1.99 1.99 0.00; Pd 1.99 -1.99 0.00; Pd 1.99 1.99 0.00; Pd 0.00 -1.99 -1.99; Pd 0.00 1.99 -1.99; Pd -1.99 0.00 -1.99; Pd 1.99 0.00 -1.99; Pd 0.00 -1.99 1.99; Pd 0.00 1.99 1.99; Pd -1.99 0.00 1.99; Pd 1.99 0.00 1.99"}}}, "notes_on_the_results": {"doubts": ["The fixed cell holds 0.32 eV of strain with the lowest interstitial, and in a larger one its energy would probably be lower by half of that or more."]}, "run_times": ["a perfect crystal, relaxed in r²SCAN in VASP, 3 runs (1 atoms): 55 to 82 s each on 32 vCPUs (AMD EPYC).", "a perfect crystal, relaxed in PBEsol in VASP, 2 runs (1 atoms): 44 to 87 s each on 32 vCPUs (AMD EPYC).", "a perfect crystal, relaxed in RPBE in VASP, 2 runs (1 atoms): 51 to 67 s each on 32 vCPUs (AMD EPYC).", "a perfect crystal, relaxed in r²SCAN+rVV10 in VASP, 2 runs (1 atoms): 38 to 64 s each on 32 vCPUs (AMD EPYC).", "a reference gas, relaxed in r²SCAN in VASP, with its vibrations, 3 runs (2 atoms): 171 to 225 s each on 16 vCPUs (AMD EPYC).", "a reference gas, relaxed in PBEsol in VASP, with its vibrations, 3 runs (2 atoms): 78 to 195 s each on 16 vCPUs (AMD EPYC).", "a reference gas, relaxed in RPBE in VASP, with its vibrations, 3 runs (2 atoms): 80 to 177 s each on 16 vCPUs (AMD EPYC).", "a reference gas, relaxed in r²SCAN+rVV10 in VASP, with its vibrations, 3 runs (2 atoms): 389 to 766 s each on 16 vCPUs (AMD EPYC).", "single points in r²SCAN and r²SCAN+rVV10 in VASP, with Bader charges by critic2, and r²SCAN's levels on the fine mesh, 6 runs (107 to 109 atoms): 2,561 to 7,544 s each on 32 vCPUs (AMD EPYC, Intel Xeon).", "a PBEsol single point in VASP, on the coarse mesh, 6 runs (107 to 109 atoms): 579 to 2,034 s each on 16 vCPUs (AMD EPYC, Intel Xeon).", "a RPBE single point in VASP, on the coarse mesh, 6 runs (107 to 109 atoms): 672 to 1,369 s each on 16 vCPUs (AMD EPYC, Intel Xeon).", "a search for forms and paths with the learned potential PET-OMat-S 1.0, which only proposes structures (109 atoms): 229 s on 8 vCPUs (AMD EPYC).", "a search for forms and paths with the learned potential PET-MAD-S 1.6, which only proposes structures (109 atoms): 534 s on 8 vCPUs (Intel Xeon).", "the choice of the next runs, with any further paths from the learned potential PET-OMat-S 1.0, 6 runs: 2 to 4 s each on 4 vCPUs (AMD EPYC, Intel Xeon).", "a r²SCAN single point in VASP, to screen a proposed structure, 5 runs (109 atoms): 858 to 1,279 s each on 16 vCPUs (AMD EPYC, Intel Xeon).", "a r²SCAN relaxation in VASP, with the guest's force constants, 2 runs (108 to 109 atoms): 1,788 to 3,503 s each on 32 vCPUs (AMD EPYC).", "a r²SCAN search for a saddle in VASP, with the guest's force constants and a descent to its ends, 3 runs (109 atoms): 5,415 to 7,681 s each on 32 vCPUs (AMD EPYC).", "a r²SCAN search for a saddle in VASP, from an elastic band, with the guest's force constants and a descent to its ends (109 atoms): 24,539 s on 32 vCPUs (AMD EPYC).", "PBEsol single points in VASP, with and without spin, 3 runs (108 to 109 atoms): 2,282 to 2,609 s each on 16 vCPUs (AMD EPYC, Intel Xeon).", "a search for single sites' forms with the learned potential PET-MAD-S 1.6, which only proposes structures (107 atoms): 170 s on 4 vCPUs (AMD EPYC).", "a search for single sites' forms with the learned potential PET-OMat-S 1.0, which only proposes structures (107 atoms): 77 s on 4 vCPUs (AMD EPYC).", "a r²SCAN relaxation in VASP (107 atoms): 1,907 s on 32 vCPUs (AMD EPYC).", "a search for the guest's forms at a vacancy with the learned potential PET-OMat-S 1.0, which only proposes structures (108 atoms): 129 s on 8 vCPUs (AMD EPYC).", "a search for the guest's forms at a vacancy with the learned potential PET-MAD-S 1.6, which only proposes structures (108 atoms): 276 s on 8 vCPUs (AMD EPYC)."]}